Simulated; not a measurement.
{"formula": "RaSn2O2(OH)2", "space_group": "P2_1/m", "property": "band gap", "method": {"name": "HSE06, without phonons or spin–orbit coupling, but for the values that name the coupling", "program": "dft", "known_error": "In our tests on 31 oxides and halides of Zn, Cd, Ga, In, Ge, Sn or Sb, HSE06's gap was nearly always narrower than the measured one, by 0.55 eV on average."}, "notes": ["HSE06's band edges were sought on its k-mesh, at points where the ground state's bands lie at or near their edges, and where its own levels pointed to a narrower gap. So a place that symmetry doesn't fix is usually taken from those bands, and is only rough.", "The change that spin–orbit coupling makes to the gap is from HSE06 made self-consistent with it.", "Coordinates of k are in the reciprocal axes of the conventional cell.", "The remaining notes are on the crystal's structure and ground state.", "Nearly all the compounds of Ra from which the hull is built are copies of like elements' compounds, so a missing competing phase is likelier than usual."], "values": {"band_gap_eV": 2.74, "gap_type": "indirect", "valence_top_at": "Γ", "conduction_bottom_at": "near k = (0, 0.37, 0.49)", "least_direct_gap_eV": 3.0, "least_direct_gap_at": "zone-boundary point k = (0, 0, 0.5)", "band_gap_with_spin_orbit_eV": 2.74, "least_direct_gap_with_spin_orbit_eV": 2.99}, "structure": {"cell": {"a": 7.313, "b": 5.781, "c": 7.625, "beta": 109.81}, "sites": [["Ra", "2e", 0.2027, 0.25, 0.4412], ["Sn", "2e", 0.0883, 0.25, 0.8952], ["Sn", "2e", 0.6527, 0.25, 0.1388], ["O", "2e", 0.5421, 0.25, 0.3555], ["O", "2e", 0.7953, 0.25, 0.7108], ["O", "4f", 0.1435, 0.5014, 0.7307], ["H", "2e", 0.6463, 0.25, 0.4776], ["H", "2e", 0.7086, 0.25, 0.7829]], "relaxed_in": "r²SCAN+rVV10", "starting_structure": "a guess, made by putting other elements into another crystal's structure, with its cell estimated from like compounds, by learned potentials and a fit to DFT's volumes"}, "ground_state": {"method": "r²SCAN+rVV10", "program": "dft", "energy_above_hull_meV_per_atom": 13, "band_gap_eV": 2.28, "band_gap_with_spin_orbit_eV": 2.28, "magnetic_order": "none"}, "notes_on_the_results": {"notes": ["The remaining notes are on the crystal's structure and ground state.", "The crystal's relaxation began in space group P2_1 with 18 atoms in the primitive cell, and ended within 0.03 Å of the higher symmetry of space group P2_1/m."]}, "run_times": {"this_property": ["HSE06 single point with band energies (18 atoms, 36 k-points, bands at 5 k-points): 16 s on 32 vCPUs (AMD EPYC).", "HSE06 single point with band energies (18 atoms, 18 k-points, bands at 1 k-point): 22 s on 16 vCPUs (Intel Xeon).", "HSE06+SOC single point with band energies (18 atoms, 18 k-points, bands at 1 k-point): 3.9 min on 32 vCPUs (AMD EPYC).", "Together these used 2.3 vCPU-hours."]}}